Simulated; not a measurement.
{"title": "Diffusion of Al through TaB₂, as an interstitial", "series": ["Al in conducting borides, oxides and phosphides, between the sites", "Guests in TaB₂, between the sites"], "method": "Plane-wave PAW DFT in our DFT code, in a neutral periodic cell of the ideal crystal, of fixed size, at 0 K, with no zero-point energy or spin–orbit coupling. The learned potential PET-OMat-S 1.0 proposed starting structures, and gives none of the values. r²SCAN relaxed them with quicker settings: a 2×2×2 k-mesh, a smearing of 0.2 eV, coarser grids, larger cores for a host's late metals, and plane waves that fade out around 390 eV. r²SCAN's energies are single points at those structures, on a 6×6×5 mesh (interpolated from a coarser one) with that cutoff at 390 eV and a search for lower electronic and magnetic states, and are extrapolated from a smearing of 0.1 eV to none. PBEsol, RPBE and optB86b-vdW gave single points on the coarse mesh, with spin only where r²SCAN has moments and with those structures stretched to each one's own lattice, and take r²SCAN's correction for the mesh. HSE06 did likewise at r²SCAN's lattice, for r²SCAN's lowest form and highest saddle alone, though a hybrid on so coarse a mesh is unreliable in a conductor. Tantalum has 13 valence electrons.", "search": "The potential found 25 forms and tried 92 paths between them. r²SCAN then made 36 relaxations, screened the saddles that could matter by single points, and made 31 climbing-image elastic bands, from bent starts. No saddle's vibrations were calculated. The search lets the guest push out a host atom that stays near, but adds no other defect to the ideal crystal. This is diffusion through the perfect lattice, while in a real film grain boundaries are often much faster.", "definitions": "The migration barrier is the highest saddle of the lowest path found on which the guest can travel without end, over the defect's lowest form. The highest saddle over the guest's own element is the solution energy plus the barrier. The guest comes from face-centred cubic Al. A relaxation volume is by how much the defect would swell the crystal at a fixed shape (which the bulk modulus also assumes), and directions are on the conventional cell's three axes.", "known_errors": "Interstitials' barriers in compounds haven't been checked against measurements. In tests, a final mesh 1.6 times as dense moved 9 barriers by 0.01 eV on average (0.4% of their size, and 0.03 eV at most), and 21 vacancies' formation energies by 0.03 eV on average (1.4% of their size, and 0.13 eV at most). Cells of twice the size moved 14 barriers by 0.09 eV on average (3.0% of their size, and 0.39 eV at most), and 12 vacancies' formation energies by 0.07 eV on average (2.3% of their size, and 0.29 eV at most). VASP in our DFT code's place moved 7 barriers by 0.01 eV on average (0.3% of their size, and 0.02 eV at most), and 4 vacancies' formation energies by 0.01 eV on average (0.3% of their size, and 0.02 eV at most). The search can miss a lower path or form. Of 53 routes that a test searched again, twice as hard and with other potentials, 4 ended with a saddle or a resting form over 0.1 eV lower, and 2 with one that much higher, by up to 23% of the barrier. ", "host": {"name": "TaB₂", "structure": "AlB₂ type", "space_group": "P6/mmm (191)", "r²SCAN lattice constants, Å": [3.09, 3.09, 3.304], "r²SCAN bulk modulus, GPa": 315, "supercell": "192 sites, at least 12.36 Å from their images", "formation energy, eV per atom": {"r²SCAN": -0.68, "PBEsol": -0.71, "RPBE": -0.63, "optB86b-vdW": -0.66}, "r²SCAN mean Bader charges, e": {"Ta": 1.53, "B": -0.76}}, "values": {"migration barrier, eV": {"r²SCAN": 3.28, "PBEsol": 3.39, "RPBE": 3.04, "optB86b-vdW": 3.17, "HSE06": 3.28}, "solution energy, eV": {"r²SCAN": 8.11, "PBEsol": 8.35, "RPBE": 7.78, "optB86b-vdW": 7.92}, "highest saddle over the guest's own element, eV": {"r²SCAN": 11.4, "PBEsol": 11.74, "RPBE": 10.82, "optB86b-vdW": 11.1}, "directions": "That barrier is for travel within the (0 0 1) plane or any equivalent.", "migration barrier in all three dimensions (an upper bound), eV": {"r²SCAN": 4.41, "PBEsol": 4.08, "RPBE": 4.24, "optB86b-vdW": 4.12}, "with the guest never resting on a host atom's site": {"lowest such form over the lowest of all, eV": {"PBEsol": 3.08, "RPBE": 2.73, "optB86b-vdW": 2.87}, "migration barrier from that form, eV": {"PBEsol": 0.77, "RPBE": 1.13, "optB86b-vdW": 0.95}}}, "rates": {"about": "Each is log₁₀ of a rate in s⁻¹, as ν exp(−E/kT) with that functional's energy. ν is 20 THz, the frequency in a sine-shaped well of the limiting hop's r²SCAN height, length and mass. That leaves out the entropy and the number of equivalent hops, which can add two or more decades, and an error of 0.1 eV is 0.75 decades at 400 °C.", "one interstitial's passages over the highest saddle": {"100 °C": {"r²SCAN": -31.0, "PBEsol": -32.5, "RPBE": -27.8, "optB86b-vdW": -29.6}, "400 °C": {"r²SCAN": -11.3, "PBEsol": -12.1, "RPBE": -9.5, "optB86b-vdW": -10.5}, "800 °C": {"r²SCAN": -2.1, "PBEsol": -2.6, "RPBE": -1.0, "optB86b-vdW": -1.6}}}, "the lowest form, in r²SCAN": {"form": "The guest is on a site of B, 0.11 Å from its centre. Empty or shared site: B (1.7 Å from the guest). An atom of B (2.0 Å from the guest) lies off the sites, 1.57 Å from an atom of B. An atom of B (2.0 Å from the guest) lies off the sites, 1.57 Å from an atom of B.", "guest's nearest atoms' distances, Å": {"B": [1.98, 1.98, 1.99, 1.99]}, "guest's moment, μB": 0.0, "relaxation volume, Å³": 22.2}, "the highest saddle, in r²SCAN": {"on a hop in which": "an atom of B moves 1.87 Å", "guest's nearest atoms' distances, Å": {"B": [2.13, 2.15, 2.2, 2.21, 2.74], "Ta": [2.55, 2.56, 2.56, 2.58]}, "guest's moment, μB": 0.0, "relaxation volume, Å³": 28.4, "atoms around the guest (x y z from it, Å)": "B 0.44 -1.92 -0.81; B 0.50 -1.96 0.73; B 2.05 0.81 -0.04; B -2.08 -0.26 0.68; Ta -1.14 -1.01 -2.05; Ta 0.58 1.79 1.73; Ta -0.95 -1.11 2.10; Ta 0.53 1.77 -1.79; B -1.00 2.55 -0.05; B -2.74 -0.08 -0.66; B -0.92 -2.70 -0.05; Ta 2.13 -0.95 1.80; Ta 2.09 -0.94 -1.88; B -2.51 -1.77 -0.06; B 1.90 -2.69 -0.04; B 2.06 2.59 -0.04; B 0.58 -0.07 3.39; B 0.51 -0.07 -3.41; Ta -2.55 1.70 1.64"}, "path": {"about": "Energies here are r²SCAN's with the quicker settings, over form A, which is the lowest with the final ones. These hops can be repeated without end, and each round advances the guest by 1.55 Å along [1 1 0] on average.", "forms": {"A": {"energy, eV": 0.0, "form": "The guest is on a site of B, 0.11 Å from its centre. Empty or shared site: B (1.7 Å from the guest). An atom of B (2.0 Å from the guest) lies off the sites, 1.57 Å from an atom of B. An atom of B (2.0 Å from the guest) lies off the sites, 1.57 Å from an atom of B."}, "B": {"energy, eV": 2.88, "form": "The guest lies off the sites, 0.92 Å from the nearest. Empty or shared sites: B (0.9 Å from the guest), B (0.9 Å from the guest), B (2.2 Å from the guest), B (2.2 Å from the guest). An atom of B (2.3 Å from the guest) lies off the sites, 1.53 Å from an atom of B. An atom of B (2.3 Å from the guest) lies off the sites, 1.54 Å from an atom of B. An atom of B (2.3 Å from the guest) lies off the sites, 1.54 Å from an atom of B. An atom of B (2.3 Å from the guest) lies off the sites, 1.53 Å from an atom of B."}, "C": {"energy, eV": 0.8, "form": "The guest is on a site of B, 0.16 Å from its centre. An atom of B (2.0 Å from the guest) lies off the sites, 1.64 Å from an atom of B."}, "D": {"energy, eV": 0.85, "form": "The guest is on a site of B, 0.16 Å from its centre. An atom of B (2.1 Å from the guest) lies off the sites, 1.58 Å from an atom of B."}}, "hops": [{"from": "A", "to": "B", "in which": "an atom of B moves 1.87 Å", "top, eV": 3.21}, {"from": "B", "to": "A", "in which": "an atom of B moves 1.87 Å", "top, eV": 3.21}, {"from": "A", "to": "C", "in which": "an atom of B moves 0.68 Å and an atom of B moves 0.63 Å", "top, eV": 0.85}, {"from": "C", "to": "D", "in which": "an atom of B moves 1.75 Å", "top, eV": 1.37}, {"from": "D", "to": "C", "in which": "an atom of B moves 1.75 Å", "top, eV": 1.37}, {"from": "C", "to": "A", "in which": "an atom of B moves 0.68 Å and an atom of B moves 0.63 Å", "top, eV": 0.85}]}, "notes_on_the_results": {"doubts": ["In r²SCAN this ideal crystal would gain by forming vacancies at any chemical potentials, so a real one probably differs from it, and nothing is given for an equilibrium."]}, "run_times": ["r²SCAN relaxation of the perfect supercell, in our DFT code (192 atoms): 106 s on 16 vCPUs (AMD EPYC).", "r²SCAN single points at the full cutoff, on the fine mesh with a search for lower electronic states, and on the coarse mesh, in our DFT code, 7 runs (192 to 193 atoms): 627 to 2,862 s each on 16 vCPUs (AMD EPYC, Intel Xeon).", "single points in PBEsol, RPBE, optB86b-vdW, in our DFT code, 2 runs (192 to 193 atoms): 202 to 1,327 s each on 8 vCPUs (AMD EPYC, Intel Xeon).", "relaxations of a reference crystal or molecule in each functional, in our DFT code, 8 runs (1 to 36 atoms): 5 to 49 s each on 8 vCPUs (AMD EPYC, Intel Xeon).", "a search for forms and paths with the learned potential PET-OMat-S 1.0, which only proposes structures (193 atoms): 3,524 s on 8 vCPUs (AMD EPYC).", "a stretch of the search for the lowest path, which is many r²SCAN relaxations and elastic bands, in our DFT code, 10 runs (193 atoms): 6 to 5,205 s each on 16 vCPUs (AMD EPYC, Intel Xeon).", "single points in HSE06, in our DFT code (193 atoms): 55 s on one H100."]}